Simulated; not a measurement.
{"property": "segregation of a dopant, solute or vacancy to a planar fault", "host": "Si", "host_structure": "diamond-cubic", "fault": "intrinsic stacking fault on (1 1 1)", "guest": "Ti on a site of Si, neutral", "series": ["Guests on sites of Si at the intrinsic stacking fault on (1 1 1) in diamond-cubic Si"], "definition": "A segregation energy is that of the cell with the guest at a site, less that with it at the reference, 12.2 Å from the fault's middle. A negative one means that the fault binds the guest. The record is for this charge alone, which needn't be the stable one.", "method": "r²SCAN in VASP 6.6.1, with plane waves and PAW, in a fixed periodic cell of 192 sites, in which the faults lie 25 Å apart and the guest 13.3 Å from its images. The learned potential PET-MAD, which knows no charge, relaxed 24 starts, with the guest or its neighbours pushed off each site. r²SCAN relaxed every atom, from each ideal site, shaken and without symmetry. It took the PAW files Si and Ti_sv, and our own optimiser moved the atoms. Any Bader charges are critic2's, on VASP's grid, and any moments are within the PAW spheres. The plane waves had a cutoff of 350 eV, with Gaussian smearing of 0.01 eV, and energies are taken to zero width. The k-mesh was 2×2×1, shifted off Γ. Each final structure was run with and without spin, unless it had closed shells and a gap of over 0.4 eV, and the lower state kept. HSE06 and PBEsol repeated the main sites as single points on r²SCAN's structures, at 350 and 350 eV. The structures were scaled by 0.999 for PBEsol, which brings the pure host to that functional's own volume. HSE06 began from r²SCAN's spin, at the one k-point (¼, ¼, ¼) and with a coarser grid for the orbitals, and its energies add r²SCAN's change from those to its own mesh and grid. There is no spin–orbit coupling, and no vibration or temperature. Neighbours are listed out to 2.87 Å, or to 1.22 times the nearest one's distance if that is more. The clean fault's and the perfect crystal's values are from smaller cells, with their own meshes and cutoffs.", "known_errors": "No segregation energy has been checked against a measurement. Wider or longer cells moved ten guests' energies by 0.003 eV (3%) on average, and at most by 0.019. A search with about three times the starts, and harder shakes, changed one of 32 cases drawn at random by over 0.01 eV: an interstitial H, by 0.08. None of those guests had a lone pair. Any checks and tests that are quoted were made in another program, our DFT code, on like cells. On 33 cases in semiconductors, the two programs' segregation energies differed on average by 0.005 eV (2%) in r²SCAN and 0.004 (2%) in HSE06, and at most by 0.04 of 1.5 eV.", "segregation_energy_on_the_site_nearest_the_fault's_middle_eV": {"r2SCAN": -0.095, "HSE06": -0.084, "PBEsol": -0.088}, "agreement": "The methods agree on the sign. They span 0.011, or 12% of their mean size.", "sites": [{"height_ang": -0.4, "segregation_energy_eV": {"r2SCAN": -0.095, "HSE06": -0.084, "PBEsol": -0.088}, "r2SCAN": {"without_the_guest": {"stacking": "hexagonal", "neighbours_ang": "3 Si at 2.358, 1 Si at 2.372"}, "neighbours_ang": "4 Si at 2.508", "move_off_the_site_ang": 0.02, "bader_charge_e": 1.2, "gap_on_a_mesh_that_misses_the_band_edges_eV": 0.98}}, {"height_ang": -2.77, "segregation_energy_eV": {"r2SCAN": -0.046, "HSE06": -0.046, "PBEsol": -0.053}, "r2SCAN": {"without_the_guest": {"stacking": "hexagonal", "neighbours_ang": "3 Si at 2.357, 1 Si at 2.372"}, "neighbours_ang": "1 Si at 2.490, 3 Si at 2.505", "move_off_the_site_ang": 0.01, "bader_charge_e": 1.2, "gap_on_a_mesh_that_misses_the_band_edges_eV": 0.98}}, {"height_ang": -3.56, "segregation_energy_eV": {"r2SCAN": -0.048}, "r2SCAN": {"without_the_guest": {"stacking": "cubic", "neighbours_ang": "4 Si at 2.356"}, "neighbours_ang": "3 Si at 2.503, 1 Si at 2.519", "move_off_the_site_ang": 0.06, "bader_charge_e": 1.2, "gap_on_a_mesh_that_misses_the_band_edges_eV": 0.89}}, {"height_ang": -5.91, "segregation_energy_eV": {"r2SCAN": 0.018}, "r2SCAN": {"without_the_guest": {"stacking": "cubic", "neighbours_ang": "4 Si at 2.355"}, "neighbours_ang": "4 Si at 2.501", "move_off_the_site_ang": 0.01, "bader_charge_e": 1.2, "gap_on_a_mesh_that_misses_the_band_edges_eV": 0.92}}, {"height_ang": -9.84, "segregation_energy_eV": {"r2SCAN": -0.001}, "r2SCAN": {"without_the_guest": {"stacking": "cubic", "neighbours_ang": "4 Si at 2.355"}, "neighbours_ang": "4 Si at 2.502", "move_off_the_site_ang": 0.01, "bader_charge_e": 1.2, "gap_on_a_mesh_that_misses_the_band_edges_eV": 0.88}}, {"height_ang": -12.19, "role": "the reference", "stands_at_eV": 0.0, "r2SCAN": {"without_the_guest": {"stacking": "cubic", "neighbours_ang": "4 Si at 2.355"}, "neighbours_ang": "4 Si at 2.502", "move_off_the_site_ang": 0.0, "bader_charge_e": 1.2, "gap_on_a_mesh_that_misses_the_band_edges_eV": 0.88}}], "change_in_the_fault's_energy_for_each_percent_of_those_sites_mJ_per_m2": {"about": "It's an estimate for dilute guests spread at random, with no segregation. One part sums the energies on the 8 atomic planes of Si nearest the fault, and is uncertain by about 0.5, from the reference alone. The other is from the fault's own stress, as each per cent changes the lattice by +0.153%, taken as alike along all axes.", "r2SCAN": -2.4, "its_parts": {"from_the_sites": -4.3, "from_the_lattice": 1.9}}, "relaxation_volume_at_the_reference_from_the_cell's_pressure_r2SCAN_ang3": 9.3, "clean_fault_r2SCAN": {"energy_mJ_per_m2": 55.2, "expansion_along_the_normal_ang": 0.042, "volume_for_each_site_ang3": 20.16}, "perfect_crystal_r2SCAN": {"space_group": "Fd-3m (227)", "unstrained_cell_to_which_the_indices_refer": {"a_ang": 5.44, "b_ang": 5.44, "c_ang": 5.44, "alpha": 90.0, "beta": 90.0, "gamma": 90.0}, "bulk_modulus_at_fixed_shape_and_sites_GPa": 98, "unstrained_gap_on_its_own_denser_mesh_eV": 0.78}, "structures_r2SCAN": {"about": "The atoms are those nearest the guest, in Å from it, with z along the fault's normal.", "cell_ang": [[11.54, -6.663, 0.0], [0.0, 13.325, 0.0], [0.0, 0.0, 25.168]], "at_a_height_of_-0.4_ang": ["Ti 0.000 0.000 0.000", "Si -0.002 -0.001 -2.506", "Si 2.051 1.185 0.826", "Si -0.001 -2.369 0.825", "Si -2.052 1.183 0.826", "Si 1.938 3.363 -0.025", "Si 3.881 -0.003 -0.025", "Si -1.945 -3.361 -0.025", "Si 1.942 -3.362 -0.025", "Si -3.883 -0.003 -0.025", "Si -1.941 3.362 -0.025", "Si 1.944 1.123 3.174", "Si -0.002 -2.247 3.173", "Si -1.948 1.123 3.173", "Si 1.939 1.119 -3.208", "Si -0.002 -2.242 -3.207", "Si -1.943 1.119 -3.207", "Si -0.002 0.000 3.916"], "at_the_reference": ["Ti 0.000 0.000 0.000", "Si -2.040 1.178 -0.840", "Si 2.042 1.177 -0.840", "Si 0.001 -2.356 -0.840", "Si 0.002 -0.001 2.504", "Si -3.878 -0.004 -0.001", "Si 1.939 3.360 -0.001", "Si -1.941 -3.359 -0.001", "Si -1.936 3.361 -0.001", "Si 3.881 -0.003 -0.001", "Si 1.943 -3.359 -0.001", "Si -1.942 -1.123 3.168", "Si 0.002 2.245 3.168", "Si 1.946 -1.123 3.167", "Si -1.938 1.118 -3.179", "Si 1.942 1.119 -3.178", "Si 0.002 -2.241 -3.178"]}, "run_times": ["r²SCAN relaxation of the perfect crystal, in VASP (2 atoms): 40 s on 16 vCPUs (AMD EPYC).", "r²SCAN relaxation of a fault, with single points of it and of the perfect crystal, in VASP (16 atoms): 158 s on 32 vCPUs (AMD EPYC).", "a search of a guest's sites and forms on the learned potential PET-MAD (192 atoms): 159 s on 16 vCPUs (AMD EPYC).", "r²SCAN runs of the wide cell without a guest, in VASP, 2 runs (192 atoms): 403 to 1,831 s each on 32 vCPUs (AMD EPYC).", "r²SCAN relaxation and single point of a guest at one site, in VASP, 6 runs (192 atoms): 1,311 to 2,296 s each on 32 vCPUs (AMD EPYC, Intel Xeon).", "HSE06 single points on r²SCAN's structures, in VASP, 3 runs (192 atoms): 828 to 1,377 s each on 32 vCPUs (AMD EPYC, Intel Xeon).", "PBEsol search for the perfect crystal's volume, in VASP (2 atoms): 10 s on 16 vCPUs (Intel Xeon).", "PBEsol single points on r²SCAN's structures, in VASP, 3 runs (192 atoms): 852 to 1,089 s each on 32 vCPUs (AMD EPYC, Intel Xeon)."]}